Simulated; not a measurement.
{"film": "amorphous In–Zn oxide (In:Zn = 1:3)", "defect": "an oxygen vacancy", "series": "Oxygen vacancies in amorphous In–Zn oxide (In:Zn = 1:3), from site to site", "method": "Plane-wave PAW DFT in our DFT code, at the one k-point (¼, ¼, ¼) and at the film's own fixed lattice. r²SCAN found the structures, with the middle of a smooth cutoff at 330 eV in the searches and then at 540 eV. HSE06, DD-PBE0 and HISS are single points at those structures, at 510 eV. DD-PBE0 has 1/ε∞ = 0.252 of exact exchange, by the film's calculated ε∞, and HISS is a double range-separated hybrid. An even number of electrons was relaxed without spin, and then tested for a lower magnetic state in r²SCAN, but in the hybrids only at saddles with a narrow gap. \"HSE06, relaxed\" is no single point, but has each structure converged again in HSE06. At each charge DFT relaxed starting structures about the site, and for a full shell that stayed there a learned potential proposed more. The lowest form at the site was taken, which needn't be the lowest in the cell. Where hops were searched, it then settled, step by step, into any lower minimum that it reaches with its electrons kept, either over less than 0.2 eV or, if that minimum is no hop away, by a way no higher than its lowest hop. Values are for the settled form unless they say otherwise. A vacancy lies at that O site of the perfect film which is left over when all O are matched to those by the least movement, so it can move while trapped electrons stay on some of the same metals. An ionised one often settles at another site, and its main level then includes that move. Annealing, which wasn't done, would let an ionised one find lower sites and the glass close up further about it, and so raise its levels. A hop moves an O or H by over 1.5 Å to another site, or changes what an H is bonded to. It keeps any trapped electrons at every minimum and saddle on its way, and in r²SCAN has a barrier back of at least 0.15 eV. Its barrier is r²SCAN's highest saddle over the start, with no zero-point energy or correction for images. Where it has several, those within 0.1 eV of that one were tested too, and some lower ones, as where its prefactor is large. Its rate adds the waiting time over any of them that lengthens the wait by a quarter or more in some method. An untested one may still be the slowest. A rate is along that one way, and counts no time in any minimum but the start. A hop's end may fall further. A single hop may be undone, so these aren't the activation energies of diffusion. Climbing-image nudged elastic bands (NEBs) ran towards the likeliest neighbouring minima. A saddle was sought at each hump, and any that converged was relaxed down both sides, until saddles, or NEBs with no hump, joined the two ends, or a few rounds had run. The lowest hops found are given, with each sort of end in turn. Rates are from harmonic transition-state theory with quantum modes and no thermal expansion, times Skodje and Truhlar's tunnelling factor for a parabolic barrier. A prefactor is one saddle's rate divided by exp(−barrier/kT), so it includes the zero-point energy, which the barrier leaves out. Every method's rate has r²SCAN's prefactor, in which any other mode within 15 cm⁻¹ of zero counts as 15. The modes are the whole cell's, at the lower cutoff. Structures and charges are r²SCAN's. In, Ga and Zn count as bonded to O within 2.65, 2.35 and 2.5 Å, and to H within 2.45, 2.2 and 2.25. A bond to O is broken or made if it passes that by 0.15 Å on both sides. Coordinates are in Å from the O, the vacant site, the H or the middle of two H.", "film's_making": "The film is modelled by 7 cubic, periodic and stoichiometric cells of 153 atoms, with no surface and no hydrogen of their own. A learned potential cooled each from a melt, at 30 K/ps from 1,900 to 700 K, at no pressure. Most compositions were cooled more slowly, but those like this one then tend to crystallise. 3 more of this film's cells were dropped for beginning to crystallise. r²SCAN relaxed the cells to zero pressure, though a cube keeps a shear stress of about 1 GPa, and aged them: it put a vacancy (neutral, and +2) or a proton at each O, or a hydride beside each metal atom, relaxed, undid that and relaxed again, and kept any form that was over 0.04 eV lower with no O–O or metal–metal bond. A wider search can still find lower ones. A sputtered or ALD film isn't made so, and its structure may differ.", "known_errors": "At 34 sites r²SCAN's search was repeated with twice the effort and another seed. Of their 50 lowest barriers, 37 stayed within 0.05 eV. The rest moved by a median of 24%, and three several-fold, mostly as the defect began in another form. At the full cutoff and with opposite finite differences, 12 hops' r²SCAN prefactors moved by 0.08 of a decade (root mean square; 20%), but the harmonic approximation itself wasn't tested. Converged again in cells eight times as large, in r²SCAN at the lower cutoff, 61 barriers moved by 0.10 eV (root mean square; 12% of their mean), and most where the defect rearranges the film widely. Nine more had saddles whose filled level lay over r²SCAN's conduction edge or within 0.3 eV of it, and at least four of those ionised. Even with their electrons kept at the defect, the nine fell by 25% on average (17% in HSE06 at those structures), and two by over 75%. At the same structures, 31 r²SCAN barriers differed in VASP by 0.05 eV (root mean square; 6%). Against the RPA at the same structures, 36 barriers of defects with H were on average 12% lower in r²SCAN, and 7 to 8% in HSE06 and DD-PBE0, while HISS's scattered by 12%. For 24 of bare vacancies, the root mean square difference was 5% in HSE06 and DD-PBE0, 10% in r²SCAN and 14% in HISS. ", "lab_check": "We found no measured barrier or rate that is known to be this defect's, so these values are unchecked. Models of films' anneals and transistors' drift that were built on like calculations have missed their tests against measurements.", "cell": {"atoms": "In18 Zn54 O81", "side_Å": 12.39, "film's_density_g/cm³": 6.03}, "site": "cell 3, site 128 (InZn3), an O that was chosen at random, apart from its cell's others", "charges": [{"charge": "+2", "start": {"vacant_O_site_in_the_perfect_film,_which_isn't_the_chosen_one": {"its_metals_(and_how_many_O_each_has)": "Zn at 1.92 Å (4 O), Zn at 2.02 Å (5 O), Zn at 2.06 Å (4 O), In at 2.24 Å (5 O)", "Bader_charge_e": -1.27, "electron's_potential_energy_over_the_mean_at_O_eV": 0.08}}, "search": "24 relaxations at neighbouring places, 43 NEBs and 44 saddles", "hops": [{"hop": "the vacancy moves", "saddles_on_the_way": 1, "film's_change": {"furthest_move": "O by 1.58 Å", "move_over_0.5_Å": "2 O and 3 Zn", "bonds_broken": "5 Zn–O", "bonds_made": "1 In–O and 2 Zn–O"}, "saddle": {"its_unstable_mode_moves_most": "O", "moving_O's_metals": "Zn at 2.01 Å (4 O), Zn at 2.08 Å (4 O), Zn at 2.29 Å (4 O), In at 2.58 Å (6 O)", "atoms_within_3.5_Å_of_the_moving_O_xyz": "O 0.00 0.00 0.00; Zn -1.78 0.09 0.92; Zn 1.66 0.10 -1.25; Zn 0.59 2.20 0.22; In 0.67 -2.48 0.24; Zn -1.61 1.34 -1.70; O 2.36 1.64 -0.29; O -2.20 1.93 0.21; O 2.57 -1.45 -0.29; Zn 2.50 -0.76 1.61; O -1.21 0.04 2.82; Zn 0.28 1.19 3.03; O 0.17 -2.77 -1.84; O 1.29 -0.10 -3.10; O -1.01 -2.92 1.46", "imaginary_wavenumber_cm⁻¹": 145}, "end": {"metals_about_the_emptied_site": "Zn4"}, "end_over_the_start_eV": {"r²SCAN": 0.2, "HSE06": 0.22, "DD-PBE0": 0.22, "HISS": 0.22, "HSE06, relaxed": 0.22}, "barrier_eV": {"r²SCAN": 0.61, "HSE06": 0.69, "DD-PBE0": 0.7, "HISS": 0.87, "HSE06, relaxed": 0.7}, "barrier's_range_across_methods": {"eV": 0.27, "percent_of_their_mean": 37}, "zero-point_change_eV": -0.09, "rates": {"100 °C": {"prefactor_THz": 5100.0, "log10_of_the_rate_per_second": {"r²SCAN": 7.5, "HSE06": 6.3, "DD-PBE0": 6.3, "HISS": 3.9, "HSE06, relaxed": 6.3}, "range_in_decades": 3.6}, "250 °C": {"prefactor_THz": 3900.0, "log10_of_the_rate_per_second": {"r²SCAN": 9.8, "HSE06": 8.9, "DD-PBE0": 8.9, "HISS": 7.2, "HSE06, relaxed": 8.8}, "range_in_decades": 2.6}, "400 °C": {"prefactor_THz": 3400.0, "log10_of_the_rate_per_second": {"r²SCAN": 11.0, "HSE06": 10.3, "DD-PBE0": 10.3, "HISS": 9.0, "HSE06, relaxed": 10.3}, "range_in_decades": 2.0}}, "notes": ["Its prefactor is unusually large, as the modes are much softer at the saddle. The harmonic rate may be too high."]}, {"hop": "the vacancy moves", "saddles_on_the_way": 1, "film's_change": {"furthest_move": "O by 3.42 Å", "move_over_0.5_Å": "6 O and 3 Zn", "bonds_broken": "7 Zn–O", "bonds_made": "1 In–O and 5 Zn–O"}, "saddle": {"its_unstable_mode_moves_most": "O", "moving_O's_metals": "Zn at 1.90 Å (4 O), Zn at 1.96 Å (4 O)", "atoms_within_3.5_Å_of_the_moving_O_xyz": "O 0.00 0.00 0.00; Zn 1.43 1.07 0.65; Zn -1.64 0.32 1.02; Zn -1.70 0.83 -1.81; Zn 0.21 -2.07 1.77; Zn 2.09 -1.71 -0.82; O -2.86 0.17 -0.52; O 2.99 -0.37 0.28; O -1.56 -1.25 2.30; O 0.84 2.93 0.21; O 1.16 -1.41 -2.59; O 1.04 -3.01 0.23; O -1.71 1.87 2.20; Zn 1.77 0.29 -3.00", "imaginary_wavenumber_cm⁻¹": 169}, "end": {"metals_about_the_emptied_site": "Zn4"}, "end_over_the_start_eV": {"r²SCAN": -0.46, "HSE06": -0.54, "DD-PBE0": -0.55, "HISS": -0.83, "HSE06, relaxed": -0.54}, "barrier_eV": {"r²SCAN": 0.95, "HSE06": 1.07, "DD-PBE0": 1.08, "HISS": 1.24, "HSE06, relaxed": 1.07}, "barrier's_range_across_methods": {"eV": 0.29, "percent_of_their_mean": 27}, "zero-point_change_eV": -0.04, "rates": {"100 °C": {"prefactor_THz": 330.0, "log10_of_the_rate_per_second": {"r²SCAN": 1.6, "HSE06": 0.1, "DD-PBE0": 0.0, "HISS": -2.3, "HSE06, relaxed": 0.1}, "range_in_decades": 3.9}, "250 °C": {"prefactor_THz": 300.0, "log10_of_the_rate_per_second": {"r²SCAN": 5.3, "HSE06": 4.2, "DD-PBE0": 4.1, "HISS": 2.5, "HSE06, relaxed": 4.2}, "range_in_decades": 2.8}, "400 °C": {"prefactor_THz": 290.0, "log10_of_the_rate_per_second": {"r²SCAN": 7.3, "HSE06": 6.5, "DD-PBE0": 6.4, "HISS": 5.2, "HSE06, relaxed": 6.5}, "range_in_decades": 2.2}}}, {"hop": "the vacancy moves", "saddles_on_the_way": 1, "film's_change": {"furthest_move": "O by 2.10 Å", "move_over_0.5_Å": "1 O and 2 Zn", "bonds_broken": "5 Zn–O", "bonds_made": "1 In–O and 1 Zn–O"}, "saddle": {"its_unstable_mode_moves_most": "O", "moving_O's_metals": "Zn at 1.85 Å (3 O), Zn at 2.00 Å (5 O), Zn at 2.07 Å (4 O)", "atoms_within_3.5_Å_of_the_moving_O_xyz": "O 0.00 0.00 0.00; Zn -1.25 -1.14 -0.76; Zn 0.06 1.98 -0.22; Zn 1.73 -0.10 -1.12; O 1.61 1.81 -1.49; O -0.89 -2.73 0.45; O 0.90 2.21 1.67; Zn -0.15 1.04 2.74; O 0.64 -0.85 2.84; O 3.05 0.13 0.67; O 0.81 -0.30 -3.06; Zn -0.81 -2.07 2.37; O -1.02 2.38 -2.01; Zn -2.98 1.12 0.94; In 2.42 -1.36 1.88; O -2.11 -1.34 -2.41", "imaginary_wavenumber_cm⁻¹": 43}, "end": {"metals_about_the_emptied_site": "Zn4"}, "end_over_the_start_eV": {"r²SCAN": 0.75, "HSE06": 0.84, "DD-PBE0": 0.84, "HISS": 0.87, "HSE06, relaxed": 0.84}, "barrier_eV": {"r²SCAN": 1.02, "HSE06": 1.08, "DD-PBE0": 1.09, "HISS": 1.18, "HSE06, relaxed": 1.08}, "barrier's_range_across_methods": {"eV": 0.16, "percent_of_their_mean": 15}, "zero-point_change_eV": -0.01, "rates": {"100 °C": {"prefactor_THz": 12.0, "log10_of_the_rate_per_second": {"r²SCAN": -0.6, "HSE06": -1.5, "DD-PBE0": -1.6, "HISS": -2.8, "HSE06, relaxed": -1.5}, "range_in_decades": 2.2}, "250 °C": {"prefactor_THz": 12.0, "log10_of_the_rate_per_second": {"r²SCAN": 3.3, "HSE06": 2.6, "DD-PBE0": 2.6, "HISS": 1.7, "HSE06, relaxed": 2.7}, "range_in_decades": 1.6}, "400 °C": {"prefactor_THz": 12.0, "log10_of_the_rate_per_second": {"r²SCAN": 5.5, "HSE06": 5.0, "DD-PBE0": 5.0, "HISS": 4.3, "HSE06, relaxed": 5.0}, "range_in_decades": 1.2}}}]}, {"charge": "0", "start": {"vacant_O_site_in_the_perfect_film": {"its_metals_(and_how_many_O_each_has)": "Zn at 1.94 Å (4 O), Zn at 1.96 Å (4 O), Zn at 2.03 Å (4 O), In at 2.19 Å (5 O)", "Bader_charge_e": -1.28, "electron's_potential_energy_over_the_mean_at_O_eV": -0.5}, "trapped_electrons": {"of_the_highest_filled_level": "Zn with 3 O has 13% (and gains 0.46 e), Zn with 3 O has 11% (and gains 0.36 e), In with 4 O has 8% (and gains 0.38 e)", "closest_of_those_metals": "Zn–Zn at 2.61 Å, against 3.05 in the perfect film"}}, "search": "13 relaxations at neighbouring places, 10 NEBs and 10 saddles", "ionising": "It can give electrons to the conduction band. In r²SCAN the lowest such way found has its top 0.88 eV over the start. That is only an upper bound, and has no rate, since the band lies well over its true edge at this k-point. That way is lower than any hop that was found at this charge, so in r²SCAN it would probably ionise first.", "hops": [{"hop": "the vacancy moves", "saddles_on_the_way": 1, "film's_change": {"furthest_move": "O by 2.96 Å", "move_over_0.5_Å": "1 O", "bonds_broken": "2 In–O and 1 Zn–O", "bonds_made": "1 In–O and 3 Zn–O"}, "saddle": {"its_unstable_mode_moves_most": "O", "moving_O's_metals": "Zn at 1.91 Å (3 O), Zn at 1.96 Å (4 O), In at 2.13 Å (6 O)", "atoms_within_3.5_Å_of_the_moving_O_xyz": "O 0.00 0.00 0.00; Zn 1.34 1.28 -0.48; Zn -0.21 -1.91 0.39; In -2.03 0.55 0.34; In -0.24 0.21 -2.73; O -2.16 -1.56 0.87; O -2.03 0.79 -1.80; Zn 2.45 -0.99 -1.34; O 1.32 -2.61 1.31; O 0.82 3.21 -0.71; O -2.05 2.61 0.75; O 2.92 1.79 0.52", "imaginary_wavenumber_cm⁻¹": 150}, "end": {"trapped_electrons": {"of_the_highest_filled_level": "In with 5 O has 14% (and gains 0.56 e), Zn with 3 O has 13% (and gains 0.34 e), Zn with 3 O has 10% (and gains 0.24 e)", "closest_of_those_metals": "In–Zn at 2.88 Å, against 3.28 in the perfect film"}, "metals_about_the_emptied_site": "In2Zn2"}, "end_over_the_start_eV": {"r²SCAN": -0.03, "HSE06": -0.13, "DD-PBE0": -0.13, "HISS": -0.13}, "barrier_eV": {"r²SCAN": 0.98, "HSE06": 1.13, "DD-PBE0": 1.2, "HISS": 1.41, "HSE06, relaxed": 1.13}, "barrier's_range_across_methods": {"eV": 0.42, "percent_of_their_mean": 36}, "zero-point_change_eV": -0.01, "rates": {"100 °C": {"prefactor_THz": 12.0, "log10_of_the_rate_per_second": {"DD-PBE0": -3.1}}, "250 °C": {"prefactor_THz": 12.0, "log10_of_the_rate_per_second": {"DD-PBE0": 1.6}}, "400 °C": {"prefactor_THz": 13.0, "log10_of_the_rate_per_second": {"DD-PBE0": 4.2}}}, "notes": ["At the saddle, in r²SCAN, HSE06, HISS and relaxed HSE06, the highest filled level lies over the conduction edge or within 0.3 eV of it, so in a larger cell the band may take its electrons.", "At the end, relaxing in HSE06 led to another structure, with a move of 0.5 Å, so that has no value."]}, {"hop": "the vacancy moves", "saddles_on_the_way": 1, "film's_change": {"furthest_move": "O by 2.90 Å", "move_over_0.5_Å": "1 O and 1 In", "bonds_broken": "1 In–O and 3 Zn–O", "bonds_made": "5 Zn–O"}, "saddle": {"its_unstable_mode_moves_most": "O", "moving_O's_metals": "Zn at 2.07 Å (4 O), In at 2.07 Å (4 O), In at 2.18 Å (6 O), Zn at 2.37 Å (4 O)", "atoms_within_3.5_Å_of_the_moving_O_xyz": "O 0.00 0.00 0.00; Zn 0.49 -1.69 1.09; In 0.60 0.31 -1.96; In -1.32 0.75 1.57; Zn 1.82 1.24 0.87; O -1.34 -1.46 1.93; O 0.49 1.47 2.43; Zn -2.93 -0.31 -0.97; O 1.32 -1.57 -2.58; Zn 3.20 -0.79 -0.29; O -3.24 0.58 0.63; O -1.54 2.91 1.17", "imaginary_wavenumber_cm⁻¹": 162}, "end": {"trapped_electrons": {"of_the_highest_filled_level": "In with 4 O has 16% (and gains 0.67 e), Zn with 3 O has 14% (and gains 0.39 e)", "closest_of_those_metals": "In–Zn at 2.73 Å, against 3.39 in the perfect film"}, "metals_about_the_emptied_site": "In2Zn2"}, "end_over_the_start_eV": {"r²SCAN": -0.18, "HSE06": -0.27, "DD-PBE0": -0.27, "HISS": -0.29, "HSE06, relaxed": -0.26}, "barrier_eV": {"r²SCAN": 1.2, "HSE06": 1.33, "DD-PBE0": 1.38, "HISS": 1.6, "HSE06, relaxed": 1.34}, "barrier's_range_across_methods": {"eV": 0.4, "percent_of_their_mean": 29}, "zero-point_change_eV": -0.03, "rates": {"100 °C": {"prefactor_THz": 23.0, "log10_of_the_rate_per_second": {"DD-PBE0": -5.3}}, "250 °C": {"prefactor_THz": 22.0, "log10_of_the_rate_per_second": {"DD-PBE0": 0.0}}, "400 °C": {"prefactor_THz": 22.0, "log10_of_the_rate_per_second": {"DD-PBE0": 3.0}}}, "notes": ["At the saddle, in r²SCAN, HSE06, HISS and relaxed HSE06, the highest filled level lies over the conduction edge or within 0.3 eV of it, so in a larger cell the band may take its electrons."]}], "notes": ["Its first way out only rearranged the O about it, while its electrons stayed on the same two metals. The search went on past such minima, and counted them as its own site."]}], "note_on_the_runs": "A run of rough relaxations has up to four, with the time of all and the steps of the longest.", "run_times": ["rough r²SCAN relaxations of a search, in our DFT code, 13 runs (152 atoms): 157 to 399 s each on 8 vCPUs (AMD EPYC).", "rough r²SCAN bands, with their saddles and descents, in our DFT code, 52 runs (152 atoms): 61 to 1,527 s each on 8 vCPUs (AMD EPYC).", "r²SCAN saddle search and single point, in our DFT code, 6 runs (152 atoms): 147 to 1,209 s each on 8 vCPUs (AMD EPYC, Intel Xeon).", "single points in HSE06, DD-PBE0, HISS, with the search for lower states, in our DFT code, 6 runs (152 atoms): 33 to 43 s each on one H200.", "HSE06 saddle search and single point, in our DFT code, 3 runs (152 atoms): 23 to 28 s each on one H200.", "r²SCAN relaxation and single point, in our DFT code, 5 runs (152 atoms): 127 to 321 s each on 8 vCPUs (AMD EPYC, Intel Xeon).", "HSE06 relaxation and single point, in our DFT code, 3 runs (152 atoms): 17 to 19 s each on one H200.", "the whole cell's rough r²SCAN force constants, by finite differences, in our DFT code, 5 runs (152 atoms): 124 to 153 s each on one H200.", "rough r²SCAN bands, with their saddles and descents, in our DFT code (152 atoms): 15 s on one H100.", "single points in HSE06, DD-PBE0, HISS, with the search for lower states, in our DFT code, 2 runs (152 atoms): 47 to 113 s each on one H100.", "HSE06 saddle search and single point, in our DFT code (152 atoms): 31 s on one H100.", "HSE06 relaxation and single point, in our DFT code (152 atoms): 29 s on one H100.", "the whole cell's rough r²SCAN force constants, by finite differences, in our DFT code, 2 runs (152 atoms): 155 to 176 s each on one H100.", "single points in HSE06, DD-PBE0, HISS, with the search for lower states, in our DFT code, 2 runs (152 atoms): 1,981 to 2,518 s each on 16 vCPUs (AMD EPYC, Intel Xeon).", "HSE06 saddle search and single point, in our DFT code (152 atoms): 1,856 s on 16 vCPUs (Intel Xeon).", "HSE06 relaxation and single point, in our DFT code (152 atoms): 445 s on 16 vCPUs (AMD EPYC)."]}